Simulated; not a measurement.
{"film": "amorphous In–Ga–Zn oxide (In:Ga:Zn = 1:3:2)", "defect": "one H in an oxygen vacancy", "series": "Single H atoms in oxygen vacancies in amorphous In–Ga–Zn oxide (In:Ga:Zn = 1:3:2), from site to site", "method": "Plane-wave PAW DFT in our DFT code, at the one k-point (¼, ¼, ¼) and at the film's own fixed lattice. r²SCAN found the structures, with the middle of a smooth cutoff at 330 eV in the searches and then at 540 eV. HSE06, DD-PBE0 and HISS are single points at those structures, at 510 eV. DD-PBE0 has 1/ε∞ = 0.294 of exact exchange, by the film's calculated ε∞, and HISS is a double range-separated hybrid. An even number of electrons was relaxed without spin, and then tested for a lower magnetic state in r²SCAN, but in the hybrids only at saddles with a narrow gap. \"HSE06, relaxed\" is no single point, but has each structure converged again in HSE06. At each charge DFT relaxed starting structures about the site, and for a full shell that stayed there a learned potential proposed more. The lowest form at the site was taken, which needn't be the lowest in the cell. Where hops were searched, it then settled, step by step, into any lower minimum that it reaches with its electrons kept, either over less than 0.2 eV or, if that minimum is no hop away, by a way no higher than its lowest hop. Values are for the settled form unless they say otherwise. Only forms with the H on metal were searched, and a hydroxyl beside trapped electrons may lie lower. Further electrons count as the defect's if a metal within 4.2 Å of the H has a good share of them, so their trap may be a new bond beside it. Some starts at −1 moved metals or an O by 1 to 3 Å to make room for one, and how fast such a form arises is unknown. The learned potential followed up only the first round of those starts, and only where that gave a new or lower form. A hop moves an O or H by over 1.5 Å to another site, or changes what an H is bonded to. It keeps any trapped electrons at every minimum and saddle on its way, and in r²SCAN has a barrier back of at least 0.15 eV. Its barrier is r²SCAN's highest saddle over the start, with no zero-point energy or correction for images. Where it has several, those within 0.1 eV of that one were tested too, and some lower ones, as where its prefactor is large. Its rate adds the waiting time over any of them that lengthens the wait by a quarter or more in some method. An untested one may still be the slowest. A rate is along that one way, and counts no time in any minimum but the start. A hop's end may fall further. A single hop may be undone, so these aren't the activation energies of diffusion. Climbing-image nudged elastic bands (NEBs) ran towards the likeliest neighbouring minima. A saddle was sought at each hump, and any that converged was relaxed down both sides, until saddles, or NEBs with no hump, joined the two ends, or a few rounds had run. The lowest hops found are given, with each sort of end in turn. Rates are from harmonic transition-state theory with quantum modes and no thermal expansion, times Skodje and Truhlar's tunnelling factor for a parabolic barrier. A prefactor is one saddle's rate divided by exp(−barrier/kT), so it includes the zero-point energy, which the barrier leaves out. Every method's rate has r²SCAN's prefactor, in which any other mode within 15 cm⁻¹ of zero counts as 15. The modes are the whole cell's, at the lower cutoff. Structures and charges are r²SCAN's. In, Ga and Zn count as bonded to O within 2.65, 2.35 and 2.5 Å, and to H within 2.45, 2.2 and 2.25. A bond to O is broken or made if it passes that by 0.15 Å on both sides. Coordinates are in Å from the O, the vacant site, the H or the middle of two H.", "film's_making": "The film is modelled by 8 cubic, periodic and stoichiometric cells of 168 atoms, with no surface and no hydrogen of their own. A learned potential cooled each from a melt, at 10 K/ps from 1,900 to 700 K, at no pressure. r²SCAN relaxed the cells to zero pressure, though a cube keeps a shear stress of about 1 GPa, and aged them: it put a vacancy (neutral, and +2) or a proton at each O, or a hydride beside each metal atom, relaxed, undid that and relaxed again, and kept any form that was over 0.04 eV lower with no O–O or metal–metal bond. A wider search can still find lower ones. A sputtered or ALD film isn't made so, and its structure may differ.", "known_errors": "At 34 sites r²SCAN's search was repeated with twice the effort and another seed. Of their 50 lowest barriers, 37 stayed within 0.05 eV. The rest moved by a median of 24%, and three several-fold, mostly as the defect began in another form. At the full cutoff and with opposite finite differences, 12 hops' r²SCAN prefactors moved by 0.08 of a decade (root mean square; 20%), but the harmonic approximation itself wasn't tested. Converged again in cells eight times as large, in r²SCAN at the lower cutoff, 61 barriers moved by 0.10 eV (root mean square; 12% of their mean), and most where the defect rearranges the film widely. Nine more had saddles whose filled level lay over r²SCAN's conduction edge or within 0.3 eV of it, and at least four of those ionised. Even with their electrons kept at the defect, the nine fell by 25% on average (17% in HSE06 at those structures), and two by over 75%. At the same structures, 31 r²SCAN barriers differed in VASP by 0.05 eV (root mean square; 6%). Against the RPA at the same structures, 36 barriers of defects with H were on average 12% lower in r²SCAN, and 7 to 8% in HSE06 and DD-PBE0, while HISS's scattered by 12%. For 24 of bare vacancies, the root mean square difference was 5% in HSE06 and DD-PBE0, 10% in r²SCAN and 14% in HISS.", "lab_check": "We found no measured barrier or rate that is known to be this defect's, so these values are unchecked. Models of films' anneals and transistors' drift that were built on like calculations have missed their tests against measurements.", "cell": {"atoms": "In12 Ga36 Zn24 O96", "side_Å": 12.78, "film's_density_g/cm³": 5.48}, "site": "cell 3, site 119 (InGaZn), an O that was chosen at random, apart from its cell's others", "charges": [{"charge": "+1", "start": {"vacant_O_site_in_the_perfect_film": {"its_metals_(and_how_many_O_each_has)": "Ga at 1.84 Å (4 O), Zn at 1.88 Å (3 O), In at 2.22 Å (6 O)", "Bader_charge_e": -1.3, "electron's_potential_energy_over_the_mean_at_O_eV": -0.0}, "hydrogen_is": "H on metal", "hydrogen": [{"nearest_O_Å": 2.648, "its_metals": "Ga at 1.71 Å (4 O), Zn at 1.72 Å (3 O)", "Bader_charge_e": -0.46}]}, "search": "36 relaxations at neighbouring places, 27 NEBs and 31 saddles", "hops": [{"hop": "from H on metal to a hydroxyl", "saddles_on_the_way": 2, "H_moves_Å": [1.82], "film's_change": {"furthest_move": "Zn by 0.81 Å", "move_over_0.5_Å": "1 Zn, 1 Ga and 1 O", "bonds_broken": "1 Zn–O"}, "saddle": {"its_unstable_mode_moves_most": "H", "hydrogen": [{"nearest_O_Å": 1.39, "next_O_Å": 2.48, "between_those_O_Å": 2.88, "nearest_O's_metals": "Ga at 1.88 Å (4 O), Zn at 2.04 Å (4 O), Zn at 2.08 Å (4 O)", "its_metals": "Ga at 1.98 Å (3 O), Zn at 2.06 Å (4 O)", "Bader_charge_e": 0.03}], "atoms_within_3.5_Å_of_the_moving_H_xyz": "H 0.00 0.00 0.00; O 0.70 0.91 -0.79; Ga 0.31 -1.47 1.29; Zn -1.47 -0.96 -1.09; Ga 2.27 0.38 0.10; O 1.97 -1.50 0.14; O 0.03 -1.42 -2.28; Zn -0.10 2.76 -0.28; Zn 0.67 0.40 -2.76; O 2.19 0.74 1.87; O -3.09 -0.65 0.36; O -1.14 2.64 1.37; In -2.58 1.15 1.50; Zn 1.59 -2.44 -1.56; O -2.57 0.28 -2.07; O 0.42 -1.25 3.21", "imaginary_wavenumber_cm⁻¹": 1344}, "end": {"hydrogen_is": "a hydroxyl", "hydrogen": [{"nearest_O_Å": 0.986, "next_O_Å": 2.61, "between_those_O_Å": 2.92, "nearest_O's_metals": "Ga at 1.94 Å (4 O), Zn at 2.09 Å (4 O), Zn at 2.24 Å (4 O)", "Bader_charge_e": 0.52}], "trapped_electrons": {"of_the_highest_filled_level": "Ga with 3 O has 22% (and gains 0.82 e), Zn with 4 O has 13% (and gains 0.30 e)", "closest_of_those_metals": "Ga–Zn at 2.74 Å, against 3.16 in the perfect film"}}, "end_over_the_start_eV": {"r²SCAN": 0.83, "HSE06": 0.82, "DD-PBE0": 0.88, "HISS": 1.1, "HSE06, relaxed": 0.82}, "barrier_eV": {"r²SCAN": 1.45, "HSE06": 1.56, "DD-PBE0": 1.66, "HISS": 1.97, "HSE06, relaxed": 1.57}, "barrier's_range_across_methods": {"eV": 0.52, "percent_of_their_mean": 32}, "zero-point_change_eV": -0.14, "rates": {"100 °C": {"prefactor_THz": 5000.0, "log10_of_the_rate_per_second": {"r²SCAN": -3.9, "HSE06": -5.3, "DD-PBE0": -6.7, "HISS": -10.9, "HSE06, relaxed": -5.5}, "range_in_decades": 7.0, "H's_rate_over_D's": 4.6}, "250 °C": {"prefactor_THz": 1100.0, "log10_of_the_rate_per_second": {"r²SCAN": 1.1, "HSE06": 0.0, "DD-PBE0": -1.0, "HISS": -3.9, "HSE06, relaxed": -0.1}, "range_in_decades": 5.0, "H's_rate_over_D's": 2.3}, "400 °C": {"prefactor_THz": 610.0, "log10_of_the_rate_per_second": {"r²SCAN": 3.9, "HSE06": 3.1, "DD-PBE0": 2.4, "HISS": 0.1, "HSE06, relaxed": 3.1}, "range_in_decades": 3.9, "H's_rate_over_D's": 1.9}}}, {"hop": "from H on metal to a hydroxyl", "saddles_on_the_way": 1, "H_moves_Å": [2.6], "film's_change": {"furthest_move": "Ga by 1.09 Å", "move_over_0.5_Å": "1 Ga and 1 O", "bonds_broken": "1 Ga–O", "bonds_made": "1 Ga–O"}, "saddle": {"its_unstable_mode_moves_most": "H", "hydrogen": [{"nearest_O_Å": 1.423, "next_O_Å": 2.42, "between_those_O_Å": 2.83, "nearest_O's_metals": "Ga at 1.89 Å (4 O), Zn at 1.93 Å (4 O), Zn at 1.99 Å (5 O)", "its_metals": "Ga at 1.71 Å (3 O), Zn at 1.91 Å (3 O)", "Bader_charge_e": -0.05}], "atoms_within_3.5_Å_of_the_moving_H_xyz": "H 0.00 0.00 0.00; O 1.38 -0.22 -0.28; Ga -0.78 -0.56 1.41; Zn -1.36 0.74 -1.11; Ga 1.59 1.64 -0.11; O -0.23 -2.22 0.93; Zn 1.10 -1.21 -1.91; O 0.16 2.24 -1.17; O -0.43 -0.14 -2.63; O 1.55 1.98 1.68; O -0.12 -0.08 3.11; Zn 3.19 -0.85 0.25; O -0.21 -2.70 -2.06; O -2.52 -1.04 2.18", "imaginary_wavenumber_cm⁻¹": 1190}, "end": {"hydrogen_is": "a hydroxyl", "hydrogen": [{"nearest_O_Å": 1.039, "next_O_Å": 1.44, "between_those_O_Å": 2.48, "nearest_O's_metals": "Ga at 1.95 Å (4 O), Zn at 1.97 Å (5 O), Zn at 1.98 Å (4 O)", "Bader_charge_e": 0.63}], "trapped_electrons": {"of_the_highest_filled_level": "Ga with 3 O has 22% (and gains 0.81 e), Zn with 3 O has 17% (and gains 0.35 e)", "closest_of_those_metals": "Ga–Zn at 2.57 Å, against 3.16 in the perfect film"}}, "end_over_the_start_eV": {"r²SCAN": -0.03, "HSE06": -0.11, "DD-PBE0": -0.08, "HISS": 0.01, "HSE06, relaxed": -0.12}, "barrier_eV": {"r²SCAN": 1.55, "HSE06": 1.58, "DD-PBE0": 1.63, "HISS": 1.75, "HSE06, relaxed": 1.58}, "barrier's_range_across_methods": {"eV": 0.2, "percent_of_their_mean": 12}, "zero-point_change_eV": -0.05, "rates": {"100 °C": {"prefactor_THz": 87.0, "log10_of_the_rate_per_second": {"r²SCAN": -7.0, "HSE06": -7.4, "DD-PBE0": -8.1, "HISS": -9.7, "HSE06, relaxed": -7.5}, "range_in_decades": 2.7, "H's_rate_over_D's": 3.0}, "250 °C": {"prefactor_THz": 39.0, "log10_of_the_rate_per_second": {"r²SCAN": -1.3, "HSE06": -1.6, "DD-PBE0": -2.1, "HISS": -3.3, "HSE06, relaxed": -1.7}, "range_in_decades": 1.9, "H's_rate_over_D's": 1.9}, "400 °C": {"prefactor_THz": 29.0, "log10_of_the_rate_per_second": {"r²SCAN": 1.9, "HSE06": 1.6, "DD-PBE0": 1.3, "HISS": 0.4, "HSE06, relaxed": 1.6}, "range_in_decades": 1.5, "H's_rate_over_D's": 1.7}}}, {"hop": "from H on metal to a hydroxyl", "saddles_on_the_way": 1, "H_moves_Å": [2.67], "film's_change": {"furthest_move": "O by 0.60 Å", "move_over_0.5_Å": "1 O"}, "saddle": {"its_unstable_mode_moves_most": "H", "hydrogen": [{"nearest_O_Å": 1.417, "next_O_Å": 2.42, "between_those_O_Å": 2.76, "nearest_O's_metals": "Ga at 1.84 Å (4 O), Zn at 2.05 Å (5 O), Zn at 2.07 Å (4 O)", "its_metals": "Ga at 1.73 Å (3 O), Ga at 2.18 Å (4 O)", "Bader_charge_e": 0.0}], "atoms_within_3.5_Å_of_the_moving_H_xyz": "H 0.00 0.00 0.00; O -0.80 -0.72 0.92; Ga 1.72 -0.17 -0.05; Ga -1.92 -0.90 -0.53; O -2.04 0.90 -0.94; Zn 0.40 0.95 -2.27; Zn -0.05 0.36 2.49; O 1.61 -1.99 -0.20; O 1.85 0.15 1.83; In -1.32 2.62 0.09; O -1.20 -2.34 -1.52; O -0.42 2.36 1.97; Zn -0.37 -2.48 1.92; O 3.19 -0.03 -1.29", "imaginary_wavenumber_cm⁻¹": 1313}, "end": {"hydrogen_is": "a hydroxyl", "hydrogen": [{"nearest_O_Å": 1.033, "next_O_Å": 1.54, "between_those_O_Å": 2.57, "nearest_O's_metals": "Ga at 1.88 Å (4 O), Zn at 2.10 Å (5 O), Zn at 2.11 Å (4 O)", "Bader_charge_e": 0.62}], "trapped_electrons": {"of_the_highest_filled_level": "Ga with 3 O has 22% (and gains 0.73 e), Zn with 3 O has 19% (and gains 0.41 e)", "closest_of_those_metals": "Ga–Zn at 2.54 Å, against 3.16 in the perfect film"}}, "end_over_the_start_eV": {"r²SCAN": 0.28, "HSE06": 0.27, "DD-PBE0": 0.33, "HISS": 0.49}, "barrier_eV": {"r²SCAN": 1.66, "HSE06": 1.72, "DD-PBE0": 1.78, "HISS": 1.97, "HSE06, relaxed": 1.72}, "barrier's_range_across_methods": {"eV": 0.31, "percent_of_their_mean": 18}, "zero-point_change_eV": -0.08, "rates": {"100 °C": {"prefactor_THz": 420.0, "log10_of_the_rate_per_second": {"r²SCAN": -7.8, "HSE06": -8.5, "DD-PBE0": -9.5, "HISS": -12.0, "HSE06, relaxed": -8.6}, "range_in_decades": 4.2, "H's_rate_over_D's": 3.8}, "250 °C": {"prefactor_THz": 130.0, "log10_of_the_rate_per_second": {"r²SCAN": -1.9, "HSE06": -2.4, "DD-PBE0": -3.1, "HISS": -4.9, "HSE06, relaxed": -2.5}, "range_in_decades": 3.0, "H's_rate_over_D's": 2.1}, "400 °C": {"prefactor_THz": 90.0, "log10_of_the_rate_per_second": {"r²SCAN": 1.5, "HSE06": 1.1, "DD-PBE0": 0.6, "HISS": -0.8, "HSE06, relaxed": 1.1}, "range_in_decades": 2.3, "H's_rate_over_D's": 1.8}}, "notes": ["At the end, relaxing in HSE06 led to another structure, with a move of 0.7 Å, so that has no value."]}]}], "note_on_the_runs": "A run of rough relaxations has up to four, with the time of all and the steps of the longest.", "run_times": ["rough r²SCAN relaxations of a search, in our DFT code, 9 runs (168 atoms): 334 to 544 s each on 8 vCPUs (AMD EPYC).", "rough r²SCAN bands, with their saddles and descents, in our DFT code, 27 runs (168 atoms): 96 to 2,430 s each on 8 vCPUs (AMD EPYC, Intel Xeon).", "r²SCAN saddle search and single point, in our DFT code, 3 runs (168 atoms): 254 to 387 s each on 8 vCPUs (AMD EPYC).", "single points in HSE06, DD-PBE0, HISS, with the search for lower states, in our DFT code, 6 runs (168 atoms): 37 to 51 s each on one H200.", "HSE06 saddle search and single point, in our DFT code, 3 runs (168 atoms): 32 to 36 s each on one H200.", "r²SCAN relaxation and single point, in our DFT code, 3 runs (168 atoms): 209 to 266 s each on 8 vCPUs (AMD EPYC, Intel Xeon).", "HSE06 relaxation and single point, in our DFT code, 2 runs (168 atoms): 23 to 25 s each on one H200.", "the whole cell's rough r²SCAN force constants, by finite differences, in our DFT code, 4 runs (168 atoms): 158 to 178 s each on one H200.", "HSE06 relaxation and single point, in our DFT code (168 atoms): 26 s on one H100."]}